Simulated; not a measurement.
{"material": "Cmm2 V₂MoO₈(010) on Imma Zn₂SnO₄(001) [spinel (100)]", "family": "junctions of semiconductors and insulators", "design": {"substrate": "Zn2SnO4", "film": "V2MoO8", "fit": 1}, "method": "One abrupt interface between two stoichiometric slabs in vacuum, at 0 K, with the film strained to the substrate. Indices are on the axes of each space group's standard setting. Each crystal was relaxed beforehand in r²SCAN+rVV10 in VASP. The learned potential PET-MAD ranked its faces and endings, and with D3 chose the arrangement, and but for magnetic metals and some other magnets set the film's thinning and inner displacements and each slab's far face, which DFT holds as they are. r²SCAN+rVV10 in our DFT code (PAW, 480 eV, dipole correction) relaxed up to 6 Å on each side of the interface, and the same atoms of each slab alone, for up to three pairs of endings. The values are those of the pair with the highest work of separation less the cost of its two cuts, which is the potential's less what the bare slabs gain in DFT. Band edges are those of the unstrained bulk crystals in HSE06, plus any spin–orbit shift, lined up by the atoms' potentials in each slab's middle, and followed to the interface along any field there. The spin–orbit shifts of Zn₂SnO₄ and V₂MoO₈ are from r²SCAN in VASP. A bare slab's levels follow its field only until a band edge reaches the Fermi level, but the dipole follows it all the way, as the joined cell's levels do.", "check_against_measurements": {"summary": "The valence offsets were compared with published measurements on 103 pairs, whatever face was measured, and the conduction offsets on 40, many of them derived from measured gaps. They were 0.91 and 0.93 eV off (root mean square). Half of the valence offsets were within 0.38 eV, but 19 missed by over 1 eV, and the worst by 3.9 eV. Sorted afterwards, those with a face that is said to be made neutral by a partly filled plane, or with a warning of a field, did no better than predicting no change, and those with a gap of over 6 eV were about 1.2 eV off. The work and the dipole are unchecked. About a fifth of the library was added after this comparison: most of its magnets, ordered alloys and semimetals, every crystal of over 24 atoms, and those with Pr, Nd or a noble gas.", "properties": {"valence offset": {"bar": "missed, with a mean error in a change of 0.92 eV, against a bar of 0.35 and 1.76 for predicting no change", "least_change_taken_as_resolved": "0.95 eV"}, "conduction offset": {"bar": "missed, with a mean error in a change of 0.70 eV, against a bar of 0.35 and 1.42 for predicting no change", "least_change_taken_as_resolved": "0.95 eV"}}}, "known_limit": "Our DFT code often warns that a k-mesh, which is shifted off Γ, lacks the crystal's symmetry. For 107 bulk crystals with that warning, the HSE06 gaps were within 0.1 eV of VASP's. Its effect on the slabs is untested.", "warnings": ["Zn₂SnO₄ is a small ordered cell, which stands for a crystal whose mixed atoms are usually disordered. Its gap and band edges may differ from a random one's by a few tenths of an eV.", "Nothing tests how far the two crystals would react in time, or whether this interface could be grown. Other faces, endings or oxygen contents can give very different values."], "caution": "Some of these results are doubtful; see the notes after them.", "substrate": {"formula": "Zn2SnO4", "space_group": "Imma", "lattice_lengths_A": [5.984, 6.236, 8.66], "face": "(001)", "cells_in_the_ending": 1, "outer_planes_before_relaxing": "Zn, Zn₂O₄ at 0.9 Å, Zn at 1.9 Å", "on_the_relaxed_bare_face": "each element's outermost atom lies at a depth of 0.0 Å for O, 0.3 Å for Zn and 2.7 Å for Sn", "hse06_gap_eV": 2.82, "r2scan_rvv10_gap_without_spin_orbit_coupling_eV": 1.53, "spin_orbit_coupling_included": true, "bare_ionisation_energy_eV": 6.86, "bare_electron_affinity_eV": 4.04}, "film": {"formula": "V2MoO8", "space_group": "Cmm2", "lattice_lengths_A": [3.654, 19.198, 3.999], "face": "(010)", "cells_in_the_ending": 1, "outer_planes_before_relaxing": "O, VO at 0.4 Å, O at 2.1 Å", "on_the_relaxed_bare_face": "each element's outermost atom lies at a depth of 0.0 Å for O, 0.9 Å for V and 4.5 Å for Mo", "note": "The lattice lengths are the unstrained crystal's, and the bare levels the strained film's.", "hse06_gap_eV": 1.95, "r2scan_rvv10_gap_without_spin_orbit_coupling_eV": 1.01, "spin_orbit_coupling_included": true, "bare_ionisation_energy_eV": null, "bare_electron_affinity_eV": null}, "fit": "5 cells of V₂MoO₈(010) on 2 of Zn₂SnO₄(001), with [10-2] along [110], in 74.6 Å² and 333 atoms; the film is strained by +4.3% and −2.0% in the plane and −1.5% along its normal", "values": {"valence_offset_eV": -0.48, "conduction_offset_eV": -1.34, "work_of_separation_J_per_m2": 1.12, "shortest_distance_across_A": 1.68, "interface_dipole_eV": 1.84, "alignment": "staggered (type II), with the lower conduction edge in V₂MoO₈ and the higher valence edge in Zn₂SnO₄"}, "standard_errors": {"valence_offset_eV": 0.05, "conduction_offset_eV": 0.05, "interface_dipole_eV": 0.05}, "definitions": {"valence_offset_eV": "The film's valence edge less the substrate's.", "conduction_offset_eV": "The film's conduction edge less the substrate's.", "work_of_separation_J_per_m2": "The energy to part the interface into two relaxed slabs, with the film still strained.", "shortest_distance_across_A": "The shortest distance between an atom of the substrate and one of the film.", "interface_dipole_eV": "How far joining raises the film's levels against the substrate's, from where a common vacuum level puts them.", "standard_errors": "Rough allowances for tied endings, a field in a slab, charge in r²SCAN's bands or a semimetal's gap on the k-mesh. They aren't statistical, and leave out the method's own error."}, "search": ["the learned potential PET-MAD, with D3's dispersion, relaxed 32 placings of 2 pairs of endings, and has a work of separation of 1.13 J/m² for this one", "Zn₂SnO₄ ends, before relaxing and in one cell of its face, in Zn, Zn₂O₄ at 0.9 Å, Zn at 1.9 Å", "V₂MoO₈ ends, before relaxing and in one cell of its face, in O, VO at 0.4 Å, O at 2.1 Å", "Zn₂SnO₄'s indices are on its ordered cell's axes, and its (001) is the (100) face of its parent spinel"], "other_endings": ["in the same DFT with Zn₂SnO₄ ending in Sn₂O₄, Zn at 1.2 Å, Zn₂O₄ at 2.2 Å, which ranks 0.41 J/m² behind: valence offset −0.96 eV, conduction offset −1.82 eV, dipole +1.46 eV and work of separation 0.75 J/m², with a bare ionisation energy of 6.77 eV for Zn₂SnO₄ and V–O nearest across (its joined cell's furthest atom, of O, moved 1.83 Å; less sure, for a field in a slab, states deep in a bare slab's gap, a rearranged joined cell and a rearranged bare slab)"], "bonding": "shortest distance across 1.68 Å (V–O, the film's atom first); contacts within 1.17 times their covalent radii and 0.7 Å of both atoms' shortest: V–O 4.0 per nm² at 1.68–2.33 Å, O–Zn 12.1 per nm² at 1.91–2.18 Å", "structure": {"cell_A": [[5.984, 6.236, 0.0], [-5.984, 6.236, 0.0], [0.0, 0.0, 67.2]], "symbols": "O O Sn Sn O O Zn O O Zn Zn O O Zn O O Sn Sn O O Zn O O Zn Zn O O Zn O O Sn Sn O O Zn O O Zn Zn O O Zn O O Sn Sn O O Zn O O Zn Zn O O Zn O O Sn Sn O O Zn O O Zn Zn O O Zn O O Sn Sn O O Zn O O Zn Zn O O Zn O O Sn Sn O O Zn O O Zn Zn O O Zn O O Sn Sn O O Zn O O Zn Zn O O Zn O O Sn Sn O O Zn O O Zn Zn O O Zn O O Sn Sn O O Zn O O Zn Zn O O Zn O O Sn Sn O O Zn O O Zn Zn O O Zn O O Sn Sn O O Zn O O Zn Zn O O Zn O V O O Mo O O O O V O O V O O Mo O O O O V O O V O O Mo O O O O V O O V O O Mo O O O O V O O V O O Mo O O O O V O O V O O Mo O O O O V O O V O O Mo O O O O V O O V O O Mo O O O O V O O V O O Mo O O O O V O O V O O Mo O O O O V O O V O O Mo O O O O V O O V O O Mo O O O O V O O V O O Mo O O O O V O O V O O Mo O O O O V O O V O O Mo O O O O V O", "substrate_atoms": 168, "positions_from_the_learned_potential_A": [[-1.34, 10.91, 7.22], [1.34, 4.68, 7.22], [-0.0, 12.47, 7.43], [-0.0, 3.12, 7.43], [1.32, 1.56, 7.28], [-1.32, 7.79, 7.28], [2.99, 4.67, 8.4], [-0.0, 0.1, 9.43], [-0.0, 3.01, 9.43], [-4.46, 7.79, 9.43], [-1.53, 7.79, 9.42], [-3.0, 9.27, 9.55], [-3.0, 6.32, 9.55], [-0.0, 4.68, 10.46], [-4.38, 7.79, 11.59], [-1.6, 7.79, 11.6], [-2.99, 9.35, 11.6], [-2.99, 6.24, 11.6], [4.38, 4.68, 11.64], [1.6, 4.68, 11.64], [0.0, 1.56, 12.82], [2.99, 3.22, 13.64], [2.99, 6.13, 13.64], [-1.5, 10.91, 13.77], [1.5, 4.68, 13.77], [0.0, 6.13, 13.89], [0.0, 3.22, 13.89], [-2.99, 7.79, 14.71], [-1.4, 10.91, 15.93], [1.4, 4.68, 15.93], [-5.98, 6.24, 15.93], [0.0, 3.12, 15.93], [1.4, 1.56, 15.94], [-1.4, 7.79, 15.94], [2.99, 4.68, 17.15], [0.0, 0.11, 17.97], [0.0, 3.01, 17.97], [-4.49, 7.79, 18.1], [-1.5, 7.79, 18.1], [-2.99, 9.25, 18.22], [-2.99, 6.34, 18.22], [0.0, 4.68, 19.04], [-4.39, 7.79, 20.26], [-1.59, 7.79, 20.26], [-2.99, 9.35, 20.26], [-2.99, 6.24, 20.26], [4.39, 4.68, 20.27], [1.59, 4.68, 20.27], [0.0, 1.56, 21.48], [2.99, 3.22, 22.3], [2.99, 6.13, 22.3], [-1.5, 10.91, 22.43], [1.5, 4.68, 22.43], [0.0, 6.13, 22.55], [0.0, 3.22, 22.55], [-2.99, 7.79, 23.37], [-1.4, 10.91, 24.59], [1.4, 4.68, 24.59], [-5.98, 6.24, 24.59], [0.0, 3.12, 24.59], [1.4, 1.56, 24.6], [-1.4, 7.79, 24.6], [2.99, 4.68, 25.81], [0.01, 0.12, 26.64], [-0.01, 3.02, 26.63], [1.5, 1.58, 26.74], [-1.48, 7.81, 26.77], [-2.98, 9.25, 26.86], [-2.98, 6.35, 26.86], [-0.02, 4.68, 27.72], [-4.38, 7.79, 28.9], [-1.61, 7.83, 28.95], [3.0, 3.15, 28.9], [-2.99, 6.23, 28.88], [4.41, 4.69, 28.93], [1.61, 4.67, 28.86], [-0.03, 1.2, 29.96], [2.94, 3.38, 30.95], [3.06, 6.21, 30.88], [4.48, 4.72, 31.2], [1.53, 4.91, 31.15], [0.04, 6.04, 30.96], [-0.04, 2.93, 31.03], [-3.24, 7.85, 31.8], [-1.34, 4.68, 7.22], [1.34, 10.91, 7.22], [-0.0, 6.23, 7.43], [-0.0, 9.36, 7.43], [1.32, 7.79, 7.28], [-1.32, 1.56, 7.28], [-2.99, 4.67, 8.4], [-0.0, 6.34, 9.43], [-0.0, 9.25, 9.43], [1.52, 7.79, 9.43], [4.45, 7.79, 9.42], [2.99, 9.27, 9.55], [2.99, 6.32, 9.55], [-0.0, 10.91, 10.46], [1.6, 7.79, 11.59], [4.38, 7.79, 11.6], [2.99, 9.35, 11.6], [2.99, 6.24, 11.6], [-1.6, 4.68, 11.64], [-4.38, 4.68, 11.64], [0.0, 7.79, 12.82], [-2.99, 3.22, 13.64], [-2.99, 6.13, 13.64], [-1.5, 4.68, 13.77], [-4.49, 4.68, 13.77], [0.0, 12.37, 13.89], [0.0, 9.46, 13.89], [2.99, 7.79, 14.71], [-1.4, 4.68, 15.93], [1.4, 10.91, 15.93], [0.0, 6.24, 15.93], [0.0, 9.35, 15.93], [1.4, 7.79, 15.94], [-1.4, 1.56, 15.94], [-2.99, 4.68, 17.15], [0.0, 6.34, 17.97], [0.0, 9.25, 17.97], [1.5, 7.79, 18.1], [-1.5, 1.56, 18.1], [2.99, 9.25, 18.22], [2.99, 6.34, 18.22], [0.0, 10.91, 19.04], [1.59, 7.79, 20.26], [4.39, 7.79, 20.26], [-2.99, 3.12, 20.26], [2.99, 6.24, 20.26], [-1.59, 4.68, 20.27], [-4.39, 4.68, 20.27], [0.0, 7.79, 21.48], [-2.99, 3.22, 22.3], [-2.99, 6.13, 22.3], [-1.5, 4.68, 22.43], [-4.49, 4.68, 22.43], [0.0, 12.37, 22.55], [0.0, 9.46, 22.55], [2.99, 7.79, 23.37], [-1.4, 4.68, 24.59], [1.4, 10.91, 24.59], [0.0, 6.24, 24.59], [0.0, 9.35, 24.59], [1.4, 7.79, 24.6], [-1.4, 1.56, 24.6], [-2.99, 4.68, 25.81], [-0.01, 6.35, 26.63], [0.01, 9.26, 26.62], [1.49, 7.81, 26.76], [-1.51, 1.59, 26.74], [2.97, 9.27, 26.89], [2.99, 6.36, 26.83], [0.0, 10.91, 27.69], [1.58, 7.82, 28.89], [4.38, 7.8, 28.85], [2.97, 9.35, 28.94], [2.98, 6.25, 28.87], [-1.62, 4.66, 28.94], [-4.41, 4.68, 28.95], [0.02, 7.77, 30.23], [2.85, 9.42, 30.97], [-3.02, 6.19, 30.9], [-1.46, 4.95, 31.14], [1.39, 10.82, 31.16], [0.01, 12.25, 31.22], [-0.03, 9.19, 31.73], [3.08, 7.82, 32.09], [4.06, 7.34, 59.98], [2.45, 7.59, 59.64], [0.56, 2.4, 59.93], [0.0, 0.28, 57.9], [-5.83, 6.12, 56.05], [0.68, 2.04, 56.05], [4.26, 7.04, 56.05], [2.41, 7.75, 54.21], [0.57, 2.15, 52.49], [0.01, 12.32, 52.48], [4.15, 7.04, 52.13], [-0.04, 0.19, 50.54], [4.19, 6.72, 50.18], [-1.23, 2.78, 50.17], [4.21, 7.13, 48.45], [4.32, 6.74, 46.6], [-1.16, 2.69, 46.61], [0.05, 0.2, 46.61], [4.2, 7.13, 44.76], [-1.23, 2.77, 43.04], [4.2, 6.71, 43.03], [-0.04, 0.18, 42.68], [4.15, 7.05, 41.09], [2.4, 7.34, 40.73], [0.56, 2.15, 40.72], [0.02, 0.27, 39.0], [-5.82, 6.27, 37.17], [0.66, 2.08, 36.96], [4.35, 7.24, 36.78], [1.69, 6.92, 35.71], [-1.17, 1.45, 33.12], [5.95, 6.22, 33.43], [2.56, 6.32, 33.4], [2.86, 3.6, 59.98], [1.26, 3.85, 59.64], [-0.64, 11.13, 59.93], [-1.19, 9.01, 57.9], [-1.04, 8.61, 56.05], [-0.51, 10.77, 56.05], [3.06, 3.3, 56.05], [1.21, 4.01, 54.21], [-0.63, 10.88, 52.49], [-1.19, 8.58, 52.48], [2.95, 3.3, 52.13], [-1.24, 8.92, 50.54], [-2.99, 9.21, 50.18], [3.56, 5.27, 50.17], [3.01, 3.39, 48.45], [-2.86, 9.24, 46.6], [3.63, 5.18, 46.61], [-1.15, 8.93, 46.61], [3.01, 3.39, 44.76], [3.56, 5.27, 43.04], [-2.98, 9.2, 43.03], [-1.24, 8.91, 42.68], [2.95, 3.31, 41.09], [1.2, 3.6, 40.73], [-0.63, 10.88, 40.72], [-1.18, 9.0, 39.0], [-0.84, 8.71, 37.13], [-0.62, 10.98, 37.11], [-2.88, 9.3, 36.98], [1.37, 4.46, 35.54], [-0.9, 10.99, 33.32], [-0.58, 8.82, 33.49], [1.2, 1.67, 33.02], [-4.32, 6.09, 59.98], [0.06, 0.11, 59.64], [-1.84, 7.39, 59.93], [-2.39, 5.26, 57.9], [-2.24, 4.87, 56.05], [-1.71, 7.03, 56.05], [-4.12, 5.79, 56.05], [0.02, 0.27, 54.21], [-1.82, 7.14, 52.49], [-2.38, 4.84, 52.48], [-4.23, 5.8, 52.13], [-2.43, 5.18, 50.54], [-4.18, 5.47, 50.18], [-3.63, 7.77, 50.17], [-4.17, 5.88, 48.45], [-4.06, 5.49, 46.6], [-3.56, 7.68, 46.61], [-2.35, 5.19, 46.61], [-4.17, 5.88, 44.76], [-3.62, 7.76, 43.04], [-4.18, 5.46, 43.03], [-2.44, 5.17, 42.68], [-4.23, 5.8, 41.09], [0.0, 12.33, 40.73], [-1.83, 7.14, 40.72], [-2.37, 5.26, 39.0], [-2.22, 4.85, 37.19], [-1.4, 7.11, 36.95], [-4.13, 5.93, 37.19], [-5.81, 6.36, 35.08], [-2.12, 8.38, 33.28], [-3.06, 4.35, 33.85], [-4.28, 5.34, 33.11], [0.47, 8.58, 59.98], [-1.14, 8.84, 59.64], [-3.03, 3.65, 59.93], [2.4, 7.76, 57.9], [2.55, 7.36, 56.05], [-2.91, 3.29, 56.05], [0.66, 8.29, 56.05], [-1.18, 9.0, 54.21], [-3.02, 3.4, 52.49], [2.4, 7.33, 52.48], [0.56, 8.29, 52.13], [2.35, 7.67, 50.54], [0.6, 7.96, 50.18], [1.16, 10.26, 50.17], [0.62, 8.38, 48.45], [0.73, 7.99, 46.6], [1.23, 10.17, 46.61], [2.44, 7.69, 46.61], [0.61, 8.38, 44.76], [1.17, 10.26, 43.04], [0.61, 7.96, 43.03], [2.35, 7.67, 42.68], [0.56, 8.29, 41.09], [-1.19, 8.59, 40.73], [-3.03, 3.4, 40.72], [2.41, 7.76, 39.0], [2.65, 7.16, 37.23], [-2.84, 3.28, 37.18], [0.85, 8.55, 37.4], [-0.56, 9.15, 35.22], [2.23, 9.12, 33.99], [1.23, 5.92, 34.2], [0.06, 7.06, 33.68], [-0.73, 4.84, 59.98], [-2.34, 5.09, 59.64], [1.75, 6.14, 59.93], [1.2, 4.02, 57.9], [1.35, 3.62, 56.05], [1.88, 5.79, 56.05], [-0.53, 4.55, 56.05], [-2.38, 5.26, 54.21], [1.77, 5.89, 52.49], [1.21, 3.59, 52.48], [-0.64, 4.55, 52.13], [1.16, 3.93, 50.54], [-0.59, 4.22, 50.18], [-0.03, 6.52, 50.17], [-0.58, 4.64, 48.45], [-0.47, 4.25, 46.6], [0.03, 6.43, 46.61], [1.24, 3.95, 46.61], [-0.58, 4.64, 44.76], [-0.03, 6.52, 43.04], [-0.59, 4.22, 43.03], [1.15, 3.93, 42.68], [-0.64, 4.55, 41.09], [-2.39, 4.84, 40.73], [1.76, 5.9, 40.72], [1.22, 4.01, 39.0], [1.47, 3.62, 37.14], [2.59, 5.53, 37.69], [-0.52, 4.6, 37.21], [-2.56, 5.12, 35.31], [0.88, 4.38, 33.11], [0.01, 2.88, 32.71], [-1.58, 4.11, 32.95]], "relaxed_positions_A": [[-1.34, 10.91, 7.22], [1.34, 4.68, 7.22], [-0.0, 12.47, 7.43], [-0.0, 3.12, 7.43], [1.32, 1.56, 7.28], [-1.32, 7.79, 7.28], [2.99, 4.67, 8.4], [-0.0, 0.1, 9.43], [-0.0, 3.01, 9.43], [-4.46, 7.79, 9.43], [-1.53, 7.79, 9.42], [-3.0, 9.27, 9.55], [-3.0, 6.32, 9.55], [-0.0, 4.68, 10.46], [-4.38, 7.79, 11.59], [-1.6, 7.79, 11.6], [-2.99, 9.35, 11.6], [-2.99, 6.24, 11.6], [4.38, 4.68, 11.64], [1.6, 4.68, 11.64], [0.0, 1.56, 12.82], [2.99, 3.22, 13.64], [2.99, 6.13, 13.64], [-1.5, 10.91, 13.77], [1.5, 4.68, 13.77], [0.0, 6.13, 13.89], [0.0, 3.22, 13.89], [-2.99, 7.79, 14.71], [-1.4, 10.91, 15.93], [1.4, 4.68, 15.93], [-5.98, 6.24, 15.93], [0.0, 3.12, 15.93], [1.4, 1.56, 15.94], [-1.4, 7.79, 15.94], [2.99, 4.68, 17.15], [0.0, 0.11, 17.97], [0.0, 3.01, 17.97], [-4.49, 7.79, 18.1], [-1.5, 7.79, 18.1], [-2.99, 9.25, 18.22], [-2.99, 6.34, 18.22], [0.0, 4.68, 19.04], [-4.39, 7.79, 20.26], [-1.59, 7.79, 20.26], [-2.99, 9.35, 20.26], [-2.99, 6.24, 20.26], [4.39, 4.68, 20.27], [1.59, 4.68, 20.27], [0.0, 1.56, 21.48], [2.99, 3.22, 22.3], [2.99, 6.13, 22.3], [-1.5, 10.91, 22.43], [1.5, 4.68, 22.43], [0.0, 6.13, 22.55], [0.0, 3.22, 22.55], [-2.99, 7.79, 23.37], [-1.4, 10.91, 24.59], [1.4, 4.68, 24.59], [-5.98, 6.24, 24.59], [0.0, 3.12, 24.59], [1.4, 1.56, 24.6], [-1.4, 7.79, 24.6], [2.99, 4.68, 25.81], [0.01, 0.12, 26.63], [0.0, 3.02, 26.62], [1.5, 1.58, 26.74], [-1.48, 7.82, 26.76], [-2.98, 9.25, 26.89], [-2.97, 6.36, 26.86], [-0.0, 4.67, 27.72], [-4.35, 7.79, 28.92], [-1.58, 7.83, 28.97], [3.01, 3.16, 28.93], [-2.97, 6.23, 28.87], [4.4, 4.69, 28.91], [1.61, 4.67, 28.9], [-0.03, 1.18, 29.94], [3.01, 3.38, 30.99], [3.06, 6.26, 30.87], [4.42, 4.81, 31.31], [1.58, 4.89, 31.22], [0.08, 6.0, 31.08], [-0.12, 2.91, 30.98], [-3.17, 7.84, 31.82], [-1.34, 4.68, 7.22], [1.34, 10.91, 7.22], [-0.0, 6.23, 7.43], [-0.0, 9.36, 7.43], [1.32, 7.79, 7.28], [-1.32, 1.56, 7.28], [-2.99, 4.67, 8.4], [-0.0, 6.34, 9.43], [-0.0, 9.25, 9.43], [1.52, 7.79, 9.43], [4.45, 7.79, 9.42], [2.99, 9.27, 9.55], [2.99, 6.32, 9.55], [-0.0, 10.91, 10.46], [1.6, 7.79, 11.59], [4.38, 7.79, 11.6], [2.99, 9.35, 11.6], [2.99, 6.24, 11.6], [-1.6, 4.68, 11.64], [-4.38, 4.68, 11.64], [0.0, 7.79, 12.82], [-2.99, 3.22, 13.64], [-2.99, 6.13, 13.64], [-1.5, 4.68, 13.77], [-4.49, 4.68, 13.77], [0.0, 12.37, 13.89], [0.0, 9.46, 13.89], [2.99, 7.79, 14.71], [-1.4, 4.68, 15.93], [1.4, 10.91, 15.93], [0.0, 6.24, 15.93], [0.0, 9.35, 15.93], [1.4, 7.79, 15.94], [-1.4, 1.56, 15.94], [-2.99, 4.68, 17.15], [0.0, 6.34, 17.97], [0.0, 9.25, 17.97], [1.5, 7.79, 18.1], [-1.5, 1.56, 18.1], [2.99, 9.25, 18.22], [2.99, 6.34, 18.22], [0.0, 10.91, 19.04], [1.59, 7.79, 20.26], [4.39, 7.79, 20.26], [-2.99, 3.12, 20.26], [2.99, 6.24, 20.26], [-1.59, 4.68, 20.27], [-4.39, 4.68, 20.27], [0.0, 7.79, 21.48], [-2.99, 3.22, 22.3], [-2.99, 6.13, 22.3], [-1.5, 4.68, 22.43], [-4.49, 4.68, 22.43], [0.0, 12.37, 22.55], [0.0, 9.46, 22.55], [2.99, 7.79, 23.37], [-1.4, 4.68, 24.59], [1.4, 10.91, 24.59], [0.0, 6.24, 24.59], [0.0, 9.35, 24.59], [1.4, 7.79, 24.6], [-1.4, 1.56, 24.6], [-2.99, 4.68, 25.81], [-0.01, 6.34, 26.63], [-0.0, 9.25, 26.62], [1.49, 7.81, 26.75], [-1.51, 1.59, 26.73], [2.98, 9.27, 26.9], [2.98, 6.35, 26.84], [-0.0, 10.92, 27.69], [1.56, 7.8, 28.88], [4.36, 7.79, 28.84], [2.96, 9.35, 28.95], [2.98, 6.23, 28.86], [-1.61, 4.65, 28.96], [-4.4, 4.7, 28.91], [0.04, 7.62, 30.17], [2.74, 9.41, 30.96], [-2.98, 6.17, 30.89], [-1.44, 4.9, 31.11], [1.51, 10.96, 31.15], [0.01, 12.17, 31.18], [-0.03, 8.71, 32.17], [2.98, 7.82, 32.18], [4.27, 7.12, 60.01], [2.66, 7.38, 59.66], [0.77, 2.19, 59.95], [0.21, 0.06, 57.92], [-5.62, 5.9, 56.07], [0.89, 1.83, 56.07], [4.46, 6.83, 56.07], [2.62, 7.54, 54.24], [0.78, 1.94, 52.51], [0.22, 12.11, 52.51], [4.36, 6.83, 52.15], [0.17, -0.02, 50.56], [4.4, 6.5, 50.2], [-1.02, 2.57, 50.19], [4.42, 6.92, 48.48], [4.53, 6.53, 46.63], [-0.95, 2.48, 46.63], [0.26, -0.01, 46.63], [4.41, 6.92, 44.78], [-1.02, 2.56, 43.06], [4.41, 6.5, 43.05], [0.17, -0.03, 42.7], [4.36, 6.84, 41.11], [2.61, 7.13, 40.75], [0.77, 1.94, 40.74], [0.23, 0.06, 39.03], [-5.62, 6.02, 37.17], [0.89, 1.91, 37.01], [4.56, 7.01, 36.96], [2.07, 6.8, 35.58], [-1.19, 1.43, 33.2], [5.98, 6.21, 33.49], [2.5, 6.1, 33.23], [3.07, 3.38, 60.01], [1.46, 3.64, 59.66], [-0.43, 10.92, 59.95], [-0.98, 8.79, 57.92], [-0.83, 8.4, 56.07], [-0.3, 10.56, 56.07], [3.27, 3.09, 56.07], [1.42, 3.8, 54.24], [-0.42, 10.67, 52.51], [-0.98, 8.37, 52.51], [3.16, 3.09, 52.15], [-1.03, 8.71, 50.56], [-2.78, 9.0, 50.2], [3.76, 5.06, 50.19], [3.22, 3.18, 48.48], [-2.66, 9.02, 46.63], [3.83, 4.97, 46.63], [-0.94, 8.72, 46.63], [3.22, 3.18, 44.78], [3.77, 5.06, 43.06], [-2.77, 8.99, 43.05], [-1.03, 8.7, 42.7], [3.16, 3.09, 41.11], [1.41, 3.38, 40.75], [-0.42, 10.67, 40.74], [-0.97, 8.79, 39.03], [-0.69, 8.44, 37.14], [-0.32, 10.68, 37.16], [-2.64, 9.15, 37.12], [1.65, 4.25, 35.53], [-1.05, 11.19, 33.3], [-0.62, 8.15, 33.67], [1.16, 1.51, 32.86], [-4.11, 5.88, 60.01], [0.27, -0.11, 59.66], [-1.63, 7.18, 59.95], [-2.18, 5.05, 57.92], [-2.03, 4.66, 56.07], [-1.5, 6.82, 56.07], [-3.91, 5.58, 56.07], [0.22, 0.06, 54.24], [-1.62, 6.93, 52.51], [-2.17, 4.63, 52.51], [-4.02, 5.58, 52.15], [-2.23, 4.96, 50.56], [-3.98, 5.26, 50.2], [-3.42, 7.55, 50.19], [-3.96, 5.67, 48.48], [-3.85, 5.28, 46.63], [-3.35, 7.47, 46.63], [-2.14, 4.98, 46.63], [-3.96, 5.67, 44.78], [-3.41, 7.55, 43.06], [-3.97, 5.25, 43.05], [-2.23, 4.96, 42.7], [-4.02, 5.59, 41.11], [0.21, 12.12, 40.75], [-1.62, 6.93, 40.74], [-2.16, 5.05, 39.03], [-2.02, 4.65, 37.19], [-1.33, 6.85, 37.01], [-3.91, 5.69, 37.21], [-5.7, 6.27, 35.17], [-2.22, 7.91, 33.49], [-3.04, 4.22, 33.87], [-4.29, 5.19, 33.17], [0.68, 8.37, 60.01], [-0.93, 8.62, 59.66], [-2.82, 3.44, 59.95], [2.61, 7.55, 57.92], [2.76, 7.15, 56.07], [-2.7, 3.08, 56.07], [0.87, 8.08, 56.07], [-0.97, 8.79, 54.24], [-2.81, 3.19, 52.51], [2.61, 7.12, 52.51], [0.76, 8.08, 52.15], [2.56, 7.46, 50.56], [0.81, 7.75, 50.2], [1.37, 10.05, 50.19], [0.83, 8.17, 48.48], [0.94, 7.78, 46.63], [1.44, 9.96, 46.63], [2.65, 7.47, 46.63], [0.82, 8.17, 44.78], [1.38, 10.04, 43.06], [0.82, 7.75, 43.05], [2.56, 7.46, 42.7], [0.77, 8.08, 41.11], [-0.98, 8.37, 40.75], [-2.82, 3.19, 40.74], [2.62, 7.54, 39.03], [2.81, 7.04, 37.24], [-2.65, 3.06, 37.18], [1.01, 8.15, 37.35], [-0.52, 8.92, 35.28], [2.37, 8.92, 33.95], [1.41, 5.63, 34.34], [-0.07, 6.48, 34.04], [-0.52, 4.63, 60.01], [-2.13, 4.88, 59.66], [1.96, 5.93, 59.95], [1.41, 3.81, 57.92], [1.56, 3.41, 56.07], [2.09, 5.57, 56.07], [-0.32, 4.33, 56.07], [-2.17, 5.05, 54.24], [1.98, 5.68, 52.51], [1.42, 3.38, 52.51], [-0.43, 4.34, 52.15], [1.37, 3.72, 50.56], [-0.38, 4.01, 50.2], [0.17, 6.31, 50.19], [-0.37, 4.43, 48.48], [-0.26, 4.04, 46.63], [0.24, 6.22, 46.63], [1.45, 3.73, 46.63], [-0.37, 4.42, 44.78], [0.18, 6.3, 43.06], [-0.38, 4.0, 43.05], [1.36, 3.71, 42.7], [-0.43, 4.34, 41.11], [-2.18, 4.63, 40.75], [1.97, 5.68, 40.74], [1.43, 3.8, 39.03], [1.69, 3.45, 37.19], [2.57, 5.39, 37.61], [-0.31, 4.38, 37.15], [-2.43, 4.93, 35.35], [0.93, 4.13, 33.14], [-0.02, 2.77, 32.65], [-1.61, 4.06, 32.91]], "largest_force_eV_per_A": 0.076}, "notes_on_the_results": {"warnings": ["The slab of V₂MoO₈ carries a field, by which its levels are put 0.35 eV lower at the interface than in its middle. The values are less sure for that.", "In the slab of V₂MoO₈, the elements' potentials have shifted from the bulk's by amounts that differ by 0.39 eV, and their mean places its edges.", "The joined cell has rearranged, moving an atom of O in Zn₂SnO₄ by 1.2 Å and an atom of O in V₂MoO₈ by 2.6 Å, and another search could end elsewhere.", "The crystals have begun to react or mix, and the values include that. These atoms have lost at least half of their shortest bonds to their own crystal, and are bonded to the other: 1 O of Zn₂SnO₄ (from Zn to V).", "Alone, the slab of Zn₂SnO₄ has rearranged, moving an atom of Zn by 1.8 Å. Its bare levels are that slab's, and the work is measured against it.", "Alone, the slab of V₂MoO₈ has rearranged, moving an atom of O by 2.1 Å. Its bare levels are that slab's, and the work is measured against it."], "why_null": "Values of bare_ionisation_energy_eV and bare_electron_affinity_eV that aren't known to be sound are left out."}, "run_times": ["structure search with the learned potential PET-MAD and D3 (333 atoms): 1,186 s on 16 vCPUs (Intel Xeon).", "r²SCAN+rVV10 potentials and edges of a bulk crystal in our DFT code, 2 runs (11 to 14 atoms): 10 to 14 s each on 16 vCPUs (AMD EPYC, Intel Xeon).", "HSE06 band edges of a bulk crystal in our DFT code, 2 runs (11 to 14 atoms): 15 to 19 s each on 16 vCPUs (AMD EPYC, Intel Xeon).", "r²SCAN+rVV10 relaxation of a slab in our DFT code, 6 runs (165 to 333 atoms): 164 to 3,870 s each on 16 vCPUs (AMD EPYC).", "r²SCAN+rVV10 single point of a slab in our DFT code, 2 runs (333 atoms): 459 to 883 s each on 60 vCPUs (AMD EPYC).", "r²SCAN+rVV10 single point of a slab in our DFT code, 3 runs (165 to 168 atoms): 293 to 490 s each on 16 vCPUs (AMD EPYC).", "HSE06 band edges of Zn₂SnO₄, at listed points and over the zone, in our DFT code (14 atoms): 13 s on 16 vCPUs (Intel Xeon).", "HSE06 band edges of V₂MoO₈, at listed points and over the zone, in our DFT code (11 atoms): 15 s on 16 vCPUs (AMD EPYC)."]}